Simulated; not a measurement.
{"title": "Cl dissolved in OsAl, between its sites and at its vacancies", "series": ["Cl in intermetallic compounds, at vacancies", "Cl in intermetallic compounds, between the sites", "Light impurities in OsAl, at Al vacancies", "Light impurities in OsAl, at Os vacancies", "Light impurities in OsAl, between the sites"], "method": "Plane-wave PAW DFT in VASP 6.6.1, in a neutral periodic cell of the ideal crystal, of fixed size, with no spin–orbit coupling. The supercells have no spin, though PBEsol tested the guest's main structures for a moment. The learned potentials PET-MAD-S 1.6 and PET-OMat-S 1.0 proposed structures and shaped the optimiser's steps, and give none of the values. r²SCAN relaxed them with quicker settings: a coarse 2×2×2 k-mesh, a smearing of 0.2 eV, a cutoff of 400 eV, and softer PAW datasets, some with fewer semicore shells. Those also gave the guest's force constants, by central differences with the host held still. Its final energies are single points at 500 eV, with the recommended or harder datasets, on a 5×5×5 mesh in the coarse mesh's density (Harris's energy), extrapolated from a smearing of 0.1 eV to none. For those each structure was given any symmetry that it had within 0.1 Å, and stretched to those datasets' lattice, which was relaxed at 800 eV. r²SCAN+rVV10, PBEsol and RPBE gave single points at those structures on the coarse mesh, stretched to each one's own lattice (for r²SCAN+rVV10 only to first order, by the pressure), and take r²SCAN's correction for the mesh and its force constants. Each relaxed its own gases and elements.", "search": "Each potential relaxed the guest from starts all over the crystal and within 2.8 Å of each vacancy, and shook the lowest forms. Forms with a neighbour of another element in the vacancy, and the guest at that neighbour's site, were also sought. r²SCAN screened the unlike low ones by single points, and relaxed the likeliest. A lower form can be missed, and the guest meets no other defect or guest. Twenty random cases were searched again, harder and from another seed but with the same potentials. They gave no lower interstitial, and one trap that was 0.04 eV lower. ", "definitions": "A solution energy is that of putting one guest atom in the crystal, in the lowest form found, and is positive where that costs energy. It's static unless it has the zero-point energies, of the guest and the gas alone. At a vacancy the guest may take the empty site or lie beside it, and the removed atom joins its own pure element (face-centred cubic Al; hexagonal close-packed Os), so those energies are lower in a crystal that is poor in that element, and the sites are not for one equilibrium. A binding energy is that gained when an interstitial guest meets a vacancy that is already there. A solubility is the guests per host atom in equilibrium with 1 bar of each named gas, for an ideal gas and guests that don't meet. Above about −2 it only says how far the guest's activity must fall for the solution to be dilute, and any compound that the guest forms with the host would cap it. Values at a temperature count the guest's own harmonic vibrations and its equivalent places, but not the host's vibrations, expansion, melting or changes of phase, which can be worth a decade or two. A relaxation volume is the defect's swelling of the crystal at a fixed shape: the rise in the cell's pressure times its volume, over the bulk modulus for an even scaling of the perfect crystal. A free crystal's can differ much where the crystal is anisotropic or its atoms shift under pressure, and a small one even in sign. The strain energy is roughly what the even swelling would release, and hasn't been taken off.", "known_errors": "We found no sound measurement for this sort of guest and host, so these values are unchecked. In tests, a still finer mesh moved solution and binding energies by up to 0.07 eV (6%) in eight cases, harder datasets at 600 eV by up to 0.04 eV (1%) in six, and a self-consistent density moved five solution energies by up to 0.03 eV (1%). Seventeen metals' vacancies were within 3% of a second program's. The fine mesh's own correction can be 0.6 eV (20 to 60%), so the other methods, which borrow it, aren't wholly independent. The cell's size wasn't tested. Relaxation volumes come from the coarse mesh, and were up to 12% off for five interstitials, and probably about 20% for copper's vacancy, though one doubtful test gave 50%.", "host": {"name": "OsAl", "structure": "CsCl type", "space_group": "Pm-3m (221)", "r²SCAN lattice constants, Å": [2.998, 2.998, 2.998], "r²SCAN bulk modulus, under a uniform stretch with no relaxation, GPa": 260, "supercell": "108 sites, about 13 Å or more from their images", "formation energy, eV per atom": {"r²SCAN": -0.48, "r²SCAN+rVV10": -0.46, "PBEsol": -0.37, "RPBE": -0.39}, "r²SCAN mean Bader charges, e": {"Os": -2.2, "Al": 2.2}}, "forms": {"as an interstitial": {"solution energy, eV": {"from Cl₂ gas": {"static": {"r²SCAN": 5.98, "r²SCAN+rVV10": 5.82, "PBEsol": 5.65, "RPBE": 6.18}, "with zero-point energies": {"r²SCAN": 6.03, "r²SCAN+rVV10": 5.87, "PBEsol": 5.7, "RPBE": 6.23}}, "from HCl, leaving H₂": {"static": {"r²SCAN": 6.95, "r²SCAN+rVV10": 6.78, "PBEsol": 6.58, "RPBE": 7.09}, "with zero-point energies": {"r²SCAN": 6.97, "r²SCAN+rVV10": 6.8, "PBEsol": 6.6, "RPBE": 7.11}}}, "agreement": "r²SCAN, r²SCAN+rVV10, PBEsol and RPBE put the static solution energy from Cl₂ gas from 5.65 to 6.18 eV, a spread of 9% of r²SCAN's value.", "log₁₀ of the solubility in this form": {"under Cl₂": {"100 °C": {"r²SCAN": -86.1, "r²SCAN+rVV10": -83.9, "PBEsol": -81.6, "RPBE": -88.8}, "400 °C": {"r²SCAN": -49.9, "r²SCAN+rVV10": -48.7, "PBEsol": -47.4, "RPBE": -51.4}, "800 °C": {"r²SCAN": -33.0, "r²SCAN+rVV10": -32.3, "PBEsol": -31.5, "RPBE": -34.0}}, "under HCl and H₂": {"100 °C": {"r²SCAN": -99.4, "r²SCAN+rVV10": -97.1, "PBEsol": -94.4, "RPBE": -101.3}, "400 °C": {"r²SCAN": -57.4, "r²SCAN+rVV10": -56.2, "PBEsol": -54.7, "RPBE": -58.5}, "800 °C": {"r²SCAN": -37.9, "r²SCAN+rVV10": -37.1, "PBEsol": -36.2, "RPBE": -38.6}}}, "r²SCAN's lowest form": {"form": "The guest lies 1.5 Å from the nearest site, which is one of Al.", "guest's nearest atoms' distances, Å": {"Al": [2.11, 2.11], "Os": [2.27, 2.27, 2.27, 2.27]}, "guest's Bader charge, e": -1.01, "guest's Bader volume, Å³": 13.1, "quanta of the guest's vibrations, meV": [45, 45, 47], "relaxation volume, Å³": 20.2, "strain energy of the fixed cell, eV": 0.23, "atoms around the guest (x y z from it, Å)": "Al 0.00 2.11 0.00; Al 0.00 -2.11 0.00; Os -1.61 0.00 1.61; Os 1.61 0.00 -1.61; Os -1.61 0.00 -1.61; Os 1.61 0.00 1.61; Al 0.00 -1.56 3.01; Al -3.01 -1.56 0.00; Al 0.00 1.56 -3.01; Al 3.01 1.56 0.00; Al 0.00 -1.56 -3.01; Al 3.01 -1.56 0.00; Al 0.00 1.56 3.01; Al -3.01 1.56 0.00"}}, "at the Al vacancy": {"lone vacancy's formation energy, eV": {"r²SCAN": 3.21, "r²SCAN+rVV10": 3.31, "PBEsol": 3.08, "RPBE": 2.86}, "solution energy, with the making of the vacancy, eV": {"from Cl₂ gas": {"static": {"r²SCAN": 4.63, "r²SCAN+rVV10": 4.48, "PBEsol": 4.23, "RPBE": 4.69}, "with zero-point energies": {"r²SCAN": 4.65, "r²SCAN+rVV10": 4.49, "PBEsol": 4.24, "RPBE": 4.71}}, "from HCl, leaving H₂": {"static": {"r²SCAN": 5.61, "r²SCAN+rVV10": 5.44, "PBEsol": 5.16, "RPBE": 5.6}, "with zero-point energies": {"r²SCAN": 5.6, "r²SCAN+rVV10": 5.43, "PBEsol": 5.15, "RPBE": 5.59}}}, "binding energy, eV": {"static": {"r²SCAN": 4.55, "r²SCAN+rVV10": 4.65, "PBEsol": 4.5, "RPBE": 4.35}, "with zero-point energies": {"r²SCAN": 4.59, "r²SCAN+rVV10": 4.68, "PBEsol": 4.53, "RPBE": 4.38}}, "agreement": "r²SCAN, r²SCAN+rVV10, PBEsol and RPBE put the static binding energy from 4.35 to 4.65 eV, a spread of 7% of r²SCAN's value.", "log₁₀ of the vacancies per host atom that would trap half of the guests": {"100 °C": {"r²SCAN": -62.3, "r²SCAN+rVV10": -63.6, "PBEsol": -61.6, "RPBE": -59.5}, "400 °C": {"r²SCAN": -34.8, "r²SCAN+rVV10": -35.5, "PBEsol": -34.4, "RPBE": -33.3}, "800 °C": {"r²SCAN": -22.1, "r²SCAN+rVV10": -22.6, "PBEsol": -21.9, "RPBE": -21.2}}, "the lone vacancy, in r²SCAN": "Its lowest form found isn't the plain one. Site with no atom of its own within 0.7 Å: Os (2.6 Å from the emptied site). An atom of Os (0.3 Å from the emptied site) stands on a site of Al.", "in r²SCAN": {"form": "The guest lies 0.7 Å from the nearest site, which is one of Os. Site with no atom of its own within 0.7 Å: Os (0.7 Å from the guest). An atom of Os (3.0 Å from the guest) stands on a site of Al.", "guest's nearest atoms' distances, Å": {"Al": [2.25, 2.64, 2.64, 2.64], "Os": [2.63, 2.63, 2.63]}, "guest's Bader charge, e": -0.87, "guest's Bader volume, Å³": 16.1, "quanta of the guest's vibrations, meV": [19, 19, 33], "relaxation volume, Å³": 8.3, "strain energy of the fixed cell, eV": 0.04, "atoms around the guest (x y z from it, Å)": "Al 1.30 1.30 -1.30; Os -0.37 -0.37 -2.58; Os 2.58 -0.37 0.37; Os -0.37 2.58 0.37; Al -2.03 1.19 -1.19; Al 1.19 1.19 2.03; Al 1.19 -2.03 -1.19; Al -1.95 -1.95 -1.12; Al 1.12 -1.95 1.95; Al -1.95 1.12 1.95; Os -1.75 -1.75 1.75; Os -0.43 -3.41 0.43; Os -3.41 -0.43 0.43; Os -0.43 -0.43 3.41"}}, "at the Os vacancy": {"lone vacancy's formation energy, eV": {"r²SCAN": 1.54, "r²SCAN+rVV10": 1.63, "PBEsol": 1.43, "RPBE": 1.3}, "solution energy, with the making of the vacancy, eV": {"from Cl₂ gas": {"static": {"r²SCAN": 3.04, "r²SCAN+rVV10": 2.89, "PBEsol": 2.67, "RPBE": 3.15}, "with zero-point energies": {"r²SCAN": 3.05, "r²SCAN+rVV10": 2.9, "PBEsol": 2.68, "RPBE": 3.16}}, "from HCl, leaving H₂": {"static": {"r²SCAN": 4.02, "r²SCAN+rVV10": 3.86, "PBEsol": 3.6, "RPBE": 4.06}, "with zero-point energies": {"r²SCAN": 4.0, "r²SCAN+rVV10": 3.84, "PBEsol": 3.58, "RPBE": 4.04}}}, "binding energy, eV": {"static": {"r²SCAN": 4.47, "r²SCAN+rVV10": 4.56, "PBEsol": 4.41, "RPBE": 4.33}, "with zero-point energies": {"r²SCAN": 4.51, "r²SCAN+rVV10": 4.6, "PBEsol": 4.45, "RPBE": 4.37}}, "agreement": "r²SCAN, r²SCAN+rVV10, PBEsol and RPBE put the static binding energy from 4.33 to 4.56 eV, a spread of 5% of r²SCAN's value.", "log₁₀ of the vacancies per host atom that would trap half of the guests": {"100 °C": {"r²SCAN": -62.3, "r²SCAN+rVV10": -63.5, "PBEsol": -61.5, "RPBE": -60.4}, "400 °C": {"r²SCAN": -35.3, "r²SCAN+rVV10": -36.0, "PBEsol": -34.9, "RPBE": -34.3}, "800 °C": {"r²SCAN": -22.8, "r²SCAN+rVV10": -23.2, "PBEsol": -22.5, "RPBE": -22.2}}, "in r²SCAN": {"form": "The guest is on a site of Os, 0.42 Å from its centre.", "guest's nearest atoms' distances, Å": {"Al": [2.57, 2.57, 2.57, 2.57, 2.95, 2.95, 2.95, 2.95], "Os": [2.58, 3.08, 3.08, 3.08, 3.08]}, "guest's Bader charge, e": -0.88, "guest's Bader volume, Å³": 17.3, "quanta of the guest's vibrations, meV": [17, 17, 21], "relaxation volume, Å³": 7.5, "strain energy of the fixed cell, eV": 0.03, "atoms around the guest (x y z from it, Å)": "Al 1.61 -1.18 1.61; Al -1.61 -1.18 -1.61; Al -1.61 -1.18 1.61; Al 1.61 -1.18 -1.61; Os 0.00 -2.58 0.00; Al -1.55 1.98 1.55; Al 1.55 1.98 -1.55; Al 1.55 1.98 1.55; Al -1.55 1.98 -1.55; Os 0.00 0.40 3.05; Os -3.05 0.40 0.00; Os 0.00 0.40 -3.05; Os 3.05 0.40 0.00; Os 0.00 3.43 0.00"}}}, "run_times": ["a perfect crystal, relaxed in r²SCAN in VASP, 4 runs (1 to 2 atoms): 27 to 137 s each on 32 vCPUs (AMD EPYC).", "a perfect crystal, relaxed in PBEsol in VASP, 3 runs (1 to 2 atoms): 27 to 79 s each on 32 vCPUs (AMD EPYC).", "a perfect crystal, relaxed in RPBE in VASP, 3 runs (1 to 2 atoms): 27 to 114 s each on 32 vCPUs (AMD EPYC, Intel Xeon).", "a perfect crystal, relaxed in r²SCAN+rVV10 in VASP, 3 runs (1 to 2 atoms): 52 to 134 s each on 32 vCPUs (AMD EPYC, Intel Xeon).", "a reference gas, relaxed in r²SCAN in VASP, with its vibrations, 3 runs (2 atoms): 197 to 272 s each on 16 vCPUs (AMD EPYC).", "a reference gas, relaxed in PBEsol in VASP, with its vibrations, 3 runs (2 atoms): 118 to 195 s each on 16 vCPUs (AMD EPYC).", "a reference gas, relaxed in RPBE in VASP, with its vibrations, 3 runs (2 atoms): 90 to 118 s each on 16 vCPUs (AMD EPYC).", "a reference gas, relaxed in r²SCAN+rVV10 in VASP, with its vibrations, 3 runs (2 atoms): 550 to 918 s each on 16 vCPUs (AMD EPYC).", "single points in r²SCAN and r²SCAN+rVV10 in VASP, with Bader charges by critic2, and r²SCAN's levels on the fine mesh, 7 runs (107 to 109 atoms): 2,304 to 3,417 s each on 32 vCPUs (AMD EPYC, Intel Xeon).", "a PBEsol single point in VASP, on the coarse mesh, 7 runs (107 to 109 atoms): 424 to 783 s each on 16 vCPUs (AMD EPYC, Intel Xeon).", "a RPBE single point in VASP, on the coarse mesh, 7 runs (107 to 109 atoms): 427 to 850 s each on 16 vCPUs (AMD EPYC, Intel Xeon).", "a search for forms and paths with the learned potential PET-MAD-S 1.6, which only proposes structures (109 atoms): 805 s on 8 vCPUs (AMD EPYC).", "a search for forms and paths with the learned potential PET-OMat-S 1.0, which only proposes structures (109 atoms): 298 s on 8 vCPUs (Intel Xeon).", "the choice of the next runs, with any further paths from the learned potential PET-MAD-S 1.6, 4 runs: 1 to 3 s each on 4 vCPUs (AMD EPYC).", "a r²SCAN single point in VASP, to screen a proposed structure, 16 runs (107 to 109 atoms): 426 to 1,091 s each on 16 vCPUs (AMD EPYC, Intel Xeon).", "a r²SCAN relaxation in VASP, with the guest's force constants, 4 runs (108 to 109 atoms): 1,736 to 2,958 s each on 32 vCPUs (AMD EPYC, Intel Xeon).", "a r²SCAN search for a saddle in VASP, with the guest's force constants and a descent to its ends (109 atoms): 3,648 s on 32 vCPUs (AMD EPYC).", "PBEsol single points in VASP, with and without spin, 4 runs (108 to 109 atoms): 1,674 to 1,878 s each on 16 vCPUs (AMD EPYC).", "a search for single sites' forms with the learned potential PET-MAD-S 1.6, which only proposes structures, 2 runs (107 atoms): 229 to 394 s each on 4 vCPUs (AMD EPYC).", "a search for single sites' forms with the learned potential PET-OMat-S 1.0, which only proposes structures, 2 runs (107 atoms): 161 to 229 s each on 4 vCPUs (AMD EPYC).", "a r²SCAN relaxation in VASP, 2 runs (107 atoms): 870 to 976 s each on 32 vCPUs (AMD EPYC).", "a search for the guest's forms at a vacancy with the learned potential PET-MAD-S 1.6, which only proposes structures, 4 runs (108 atoms): 136 to 370 s each on 8 vCPUs (AMD EPYC, Intel Xeon).", "a search for the guest's forms at a vacancy with the learned potential PET-OMat-S 1.0, which only proposes structures, 2 runs (108 atoms): 168 to 263 s each on 8 vCPUs (AMD EPYC)."]}